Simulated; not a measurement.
{"property": "segregation of a dopant, solute or vacancy to a planar fault", "host": "Ti", "host_structure": "hcp", "fault": "top of the slip by 1/3[-1 2 -1 0] on (1 0 -1 0)", "guest": "Bi on a site of Ti", "series": ["Guests on sites of Ti at the top of the slip by 1/3[-1 2 -1 0] on (1 0 -1 0) in hcp Ti"], "definition": "A segregation energy is that of the cell with the guest at a site, less that with it at the reference, 11.1 Å from the fault's middle. A negative one means that the fault binds the guest. The crystal has slipped by 0.35 of the vector, where its energy is highest, so a negative one lowers the barrier to slip.", "method": "r²SCAN, with plane waves and PAW, in a fixed periodic cell of 144 sites, in which the faults lie 23 Å apart and the guest 11.0 Å from its images. The learned potential PET-MAD, which knows no charge, relaxed 15 starts, with the guest or its neighbours pushed off each site. r²SCAN relaxed every atom, from each ideal site, keeping each start's symmetry, with each atomic plane's centre held sideways. The plane waves faded out smoothly about a cutoff of 360 eV, with Gaussian smearing of 0.2 eV, and energies are taken to zero width. It was relaxed on 3×3×1 k-points, and its energy is on 6×6×2. The DFT code's search for lower electronic states ran on each final structure, on the coarser mesh, and included magnetic ones. PBEsol and RPBE repeated the main sites as single points on r²SCAN's structures, at 330 and 330 eV. The structures were scaled by 0.989 for PBEsol and 1.011 for RPBE, which brings the pure host to that functional's own volume. There is no spin–orbit coupling, and no vibration or temperature. Neighbours are listed out to 3.51 Å, or to 1.22 times the nearest one's distance if that is more.", "known_errors": "These segregation energies haven't been checked against measurements. Wider or longer cells, or denser k-meshes, moved the energies of ten substitutional solutes in nonmagnetic elemental metals by 0.005 eV (5%) on average, and at most by 0.02. Larger cells weren't tried in compounds. A search with three times the starts and no symmetry changed one of 13 cases drawn at random, none of them an interstitial, by over 0.01 eV. That was Ni in TiN, by 0.06, which can leave its site in several directions. A metal's expansion is an estimate, corrected by the finer mesh's stress and a guessed stiffness, and can differ by 0.05 Å from its relaxed structure's.", "doubts": ["Some of these results are doubtful; see the notes after them."], "segregation_energy_on_the_site_nearest_the_fault's_middle_eV": {"PBEsol": -0.122, "RPBE": -0.175}, "lowest_site_near_the_fault": {"height_ang": -1.85, "segregation_energy_eV": {"PBEsol": -0.367, "RPBE": -0.433}}, "sites": [{"height_ang": -0.81, "segregation_energy_eV": {"PBEsol": -0.122, "RPBE": -0.175}, "r2SCAN": {"without_the_guest": {"neighbours_ang": "1 Ti at 2.703, 6 Ti at 2.935, 2 Ti at 2.994, 2 Ti at 3.014, 2 Ti at 3.416", "moment_muB": -0.44}, "neighbours_ang": "1 Ti at 2.849, 1 Ti at 3.021, 2 Ti at 3.036, 5 Ti at 3.049, 1 Ti at 3.080, 1 Ti at 3.089, 2 Ti at 3.462", "move_off_the_site_ang": 0.05, "moment_muB": 0.03}}, {"height_ang": -1.85, "segregation_energy_eV": {"PBEsol": -0.367, "RPBE": -0.433}, "r2SCAN": {"without_the_guest": {"neighbours_ang": "1 Ti at 2.703, 2 Ti at 2.801, 2 Ti at 2.898, 6 Ti at 2.935", "moment_muB": 0.41}, "neighbours_ang": "1 Ti at 2.802, 2 Ti at 2.912, 1 Ti at 2.960, 3 Ti at 2.973, 1 Ti at 3.007, 2 Ti at 3.038, 1 Ti at 3.054", "move_off_the_site_ang": 0.12, "moment_muB": 0.01}}, {"height_ang": -3.42, "r2SCAN": {"without_the_guest": {"neighbours_ang": "2 Ti at 2.801, 4 Ti at 2.898, 2 Ti at 2.936, 2 Ti at 2.957, 2 Ti at 2.994", "moment_muB": 0.0}, "neighbours_ang": "2 Ti at 2.871, 1 Ti at 2.957, 5 Ti at 2.964, 1 Ti at 2.997, 1 Ti at 3.009, 1 Ti at 3.070, 1 Ti at 3.078", "move_off_the_site_ang": 0.01, "moment_muB": 0.0}}, {"height_ang": -9.42, "r2SCAN": {"without_the_guest": {"neighbours_ang": "2 Ti at 2.866, 4 Ti at 2.879, 6 Ti at 2.936", "moment_muB": -0.01}, "neighbours_ang": "2 Ti at 2.932, 4 Ti at 2.949, 4 Ti at 2.974, 2 Ti at 2.988", "move_off_the_site_ang": 0.01, "moment_muB": 0.0}}, {"height_ang": 11.1, "role": "the reference", "stands_at_eV": 0.0, "r2SCAN": {"without_the_guest": {"neighbours_ang": "2 Ti at 2.866, 4 Ti at 2.876, 4 Ti at 2.936, 2 Ti at 2.943", "moment_muB": -0.0}, "neighbours_ang": "2 Ti at 2.930, 4 Ti at 2.948, 2 Ti at 2.974, 2 Ti at 2.979, 2 Ti at 2.991", "move_off_the_site_ang": 0.0, "moment_muB": 0.0}}], "clean_fault_r2SCAN": {"energy_mJ_per_m2": 294, "expansion_along_the_normal_ang": 0.18, "volume_for_each_site_ang3": 17.45}, "perfect_crystal_r2SCAN": {"space_group": "P6_3/mmc (194)", "unstrained_cell_to_which_the_indices_refer": {"a_ang": 2.936, "b_ang": 2.936, "c_ang": 4.639, "alpha": 90.0, "beta": 90.0, "gamma": 120.0}, "bulk_modulus_at_fixed_shape_and_sites_GPa": 117}, "structures_r2SCAN": {"about": "The atoms are those nearest the guest, in Å from it, with z along the fault's normal.", "cell_ang": [[5.872, -9.278, 0.0], [5.872, 9.278, 0.0], [0.44, 0.0, 23.067]], "at_a_height_of_-0.81_ang": ["Bi 0.000 0.000 0.000", "Ti 0.489 0.000 2.807", "Ti -3.021 0.000 -0.031", "Ti 1.525 2.371 -1.126", "Ti 1.525 -2.371 -1.126", "Ti -1.478 2.403 -1.152", "Ti -1.478 -2.403 -1.152", "Ti -1.033 2.405 1.564", "Ti -1.033 -2.405 1.564", "Ti -1.436 0.000 -2.692", "Ti 3.079 0.000 0.091", "Ti 1.504 0.000 -2.698", "Ti 1.968 2.334 1.631", "Ti 1.968 -2.334 1.631", "Ti -2.487 0.000 2.682", "Ti 0.021 2.356 -3.607", "Ti 0.021 -2.356 -3.607", "Ti 3.407 0.000 2.721", "Ti -0.001 4.612 -0.100", "Ti -0.001 -4.612 -0.100", "Ti 0.460 2.330 4.190", "Ti 0.460 -2.330 4.190", "Ti -3.919 -2.309 1.616", "Ti -3.919 2.309 1.616", "Ti -4.376 -2.322 -1.056", "Ti -4.376 2.322 -1.056", "Ti -4.373 0.000 -2.656", "Ti 4.389 0.000 -2.681", "Ti -2.892 -2.317 -3.602", "Ti -2.892 2.317 -3.602"], "at_the_reference": ["Bi 0.000 0.000 0.000", "Ti 0.001 -2.380 -1.709", "Ti 0.001 2.380 -1.709", "Ti -1.490 -2.384 0.888", "Ti -1.490 2.384 0.888", "Ti 1.491 -2.384 0.887", "Ti 1.491 2.384 0.887", "Ti -2.973 0.000 -0.039", "Ti 2.974 0.000 -0.040", "Ti 1.464 0.000 2.595", "Ti -1.464 0.000 2.596", "Ti -1.507 0.000 -2.583", "Ti 1.509 0.000 -2.583", "Ti -2.974 -2.347 -1.714", "Ti -2.974 2.347 -1.714", "Ti 2.976 -2.348 -1.715", "Ti 2.976 2.348 -1.715", "Ti 0.001 -2.356 3.463", "Ti 0.001 2.356 3.463", "Ti 0.001 4.623 -0.015", "Ti 0.001 -4.623 -0.015", "Ti 1.474 -2.324 -4.224", "Ti 1.474 2.324 -4.224", "Ti -1.473 -2.323 -4.225", "Ti -1.473 2.323 -4.225", "Ti 4.402 -2.319 0.844", "Ti 4.402 2.319 0.844", "Ti -2.918 -2.327 3.418", "Ti -2.918 2.327 3.418", "Ti 2.920 -2.327 3.417"]}, "notes_on_the_results": {"doubts": ["r²SCAN gave the host's atoms moments of up to 0.62 μB, though it isn't a magnet, and magnetised the fault even without a guest. It tends to overstate metals' magnetism."]}, "run_times": ["r²SCAN relaxation of the perfect crystal, in the DFT code (2 atoms): 17 s on 8 vCPUs (AMD EPYC).", "r²SCAN single points of the perfect crystal, in the DFT code (18 atoms): 259 s on 8 vCPUs (AMD EPYC).", "r²SCAN relaxations and single points along a slip, in the DFT code, 2 runs (18 atoms): 1,032 to 3,156 s each on 16 vCPUs (AMD EPYC).", "a search of a guest's sites and forms on the learned potential PET-MAD (144 atoms): 29 s on 16 vCPUs (AMD EPYC).", "r²SCAN runs of the wide cell without a guest, in the DFT code, 2 runs (144 atoms): 133 to 595 s each on 16 vCPUs (AMD EPYC).", "r²SCAN relaxation and single point of a guest at one site, in the DFT code, 5 runs (144 atoms): 4,866 to 12,016 s each on 32 vCPUs (AMD EPYC, AMD EPYC 9755, Intel Xeon).", "PBEsol search for the perfect crystal's volume, in the DFT code (2 atoms): 5 s on 8 vCPUs (AMD EPYC).", "PBEsol single points on r²SCAN's structures, in the DFT code, 3 runs (144 atoms): 1,158 to 1,660 s each on 16 vCPUs (Intel Xeon).", "RPBE search for the perfect crystal's volume, in the DFT code (2 atoms): 7 s on 8 vCPUs (AMD EPYC).", "RPBE single points on r²SCAN's structures, in the DFT code, 3 runs (144 atoms): 1,175 to 2,153 s each on 16 vCPUs (AMD EPYC 9755, Intel Xeon, Intel Xeon 6975P-C)."]}